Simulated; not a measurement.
{"material": "I4/mmm TiAl₃(112) on I4/mmm CaO₂(001)", "family": "metals on semiconductors and insulators", "design": {"substrate": "CaO2", "film": "TiAl3", "fit": 1}, "method": "One abrupt interface between two stoichiometric slabs in vacuum, at 0 K, with the film strained to the substrate. Indices are on the axes of each space group's standard setting. Each crystal was relaxed beforehand in r²SCAN+rVV10 in VASP. The learned potential PET-MAD ranked its faces and endings, and with D3 chose the arrangement, and but for magnetic metals and some other magnets set the film's thinning and inner displacements and each slab's far face, which DFT holds as they are. r²SCAN+rVV10 in our DFT code (PAW, 480 eV, dipole correction) relaxed up to 6 Å on each side of the interface, and the same atoms of each slab alone, for up to three pairs of endings. The values are those of the pair with the highest work of separation less the cost of its two cuts, which is the potential's less what the bare slabs gain in DFT. Band edges are those of the unstrained bulk crystals in HSE06, plus any spin–orbit shift from r²SCAN in VASP, lined up by the atoms' potentials in each slab's middle, and followed to the interface along any field there.", "check_against_measurements": {"summary": "The barriers were compared with published measurements on 249 pairs, whatever face was measured and with a pair's two barriers related by its measured gap, and were 0.45 eV off for electrons and 0.53 for holes (root mean square), with the largest misses on wide gaps. Their differences between two substrates under one metal beat predicting none, though for electrons only narrowly without the gaps of over 5 eV, but those between two metals on one substrate didn't: they were 0.44 eV off against 0.38, though 70% of those measured at 0.2 eV or more had the right sign. The works were compared with those of 62 pairs, mostly from liquid drops on ceramics or glass and then raised by 28% (the median by which the solid metals' calculated surface energies exceed their liquids' measured surface tensions), and were 0.76 J/m² too high on average, most of all on nitrides, SiC and diamond, and their differences were worse than predicting none (1.04 against 0.54 J/m²). The dipole is unchecked. Where two metals' barriers were calculated to differ by 0.65 eV or more, the measured difference was typically a third of that, so a ranking of metals is the calculation's, and may not hold in real contacts. The 25 electron barriers that were calculated at 0.6 eV or less, with 1.5 eV or more for holes, were 0.5 eV too low on average. About a fifth of the library was added after this comparison: most of its magnets, ordered alloys and semimetals, every crystal of over 24 atoms, and those with Pr, Nd or a noble gas. Eleven electron barriers with those metals, seven of them Cr's, were then 0.77 eV off, or 0.43 without Cr on BN, which was 2.2 eV too low. Three more were stopped unfinished.", "properties": {"electron barrier": {"bar": "missed, with an error in a change of substrate of 0.63 eV, against a bar of 0.40 and 1.31 for predicting no change", "least_change_taken_as_resolved": "0.65 eV"}, "hole barrier": {"bar": "missed, with an error in a change of substrate of 0.80 eV, against a bar of 0.40 and 1.71 for predicting no change", "least_change_taken_as_resolved": "0.8 eV"}}, "failed": {"a barrier's change between two metals on one substrate": "an error of 0.44 eV, against a bar of 0.40 and 0.38 for predicting no change", "work of separation": "an error in a change of 1.04 J/m², against a bar of 0.45 and 0.54 for predicting no change"}}, "known_limit": "Against measurements of liquid metals on crystals with a gap, this method's works of separation did worse than predicting no change. They are those of ideal, clean faces, and can be many times the measured ones, above all on diamond, SiC and nitrides. Our DFT code often warns that a k-mesh, which is shifted off Γ, lacks the crystal's symmetry. For 107 bulk crystals with that warning, the HSE06 gaps were within 0.1 eV of VASP's. Its effect on the slabs is untested.", "warnings": ["Nothing tests how far the two crystals would react in time, or whether this interface could be grown. Other faces, endings or oxygen contents can give very different values."], "caution": "Some of these results are doubtful; see the notes after them.", "substrate": {"formula": "CaO2", "space_group": "I4/mmm", "lattice_lengths_A": [3.273, 3.273, 6.634], "face": "(001)", "cells_in_the_ending": 1, "outer_planes_before_relaxing": "O, Ca at 0.8 Å, O at 1.5 Å", "on_the_relaxed_bare_face": "each element's outermost atom lies at a depth of 0.0 Å for O and 0.8 Å for Ca", "hse06_gap_eV": 5.11, "r2scan_rvv10_gap_without_spin_orbit_coupling_eV": 3.51, "spin_orbit_coupling_included": false, "bare_ionisation_energy_eV": 6.44, "bare_electron_affinity_eV": 1.33}, "film": {"formula": "TiAl3", "space_group": "I4/mmm", "lattice_lengths_A": [3.816, 3.816, 8.548], "face": "(112)", "cells_in_the_ending": 1, "outer_planes_before_relaxing": "TiAl₃, TiAl₃ at 2.3 Å", "on_the_relaxed_bare_face": "each element's outermost atom lies at a depth of 0.0 Å for Al and 0.2 Å for Ti", "note": "The lattice lengths are the unstrained crystal's, and the bare levels the strained film's.", "bare_work_function_eV": 4.22}, "fit": "2 cells of TiAl₃(112) on 5 of CaO₂(001), with [3-1-1] along [120], in 53.6 Å² and 138 atoms; the film is strained by +2.4% and −4.1% in the plane and −0.1% along its normal", "values": {"electron_barrier_eV": 1.75, "hole_barrier_eV": 3.36, "work_of_separation_J_per_m2": 7.96, "shortest_distance_across_A": 1.79, "interface_dipole_eV": 1.14}, "standard_errors": {}, "definitions": {"electron_barrier_eV": "The substrate's conduction edge less the Fermi level.", "hole_barrier_eV": "The Fermi level less the substrate's valence edge.", "work_of_separation_J_per_m2": "The energy to part the interface into two relaxed slabs, with the film still strained.", "shortest_distance_across_A": "The shortest distance between an atom of the substrate and one of the film.", "interface_dipole_eV": "How far joining raises the film's levels against the substrate's, from where a common vacuum level puts them."}, "search": ["the learned potential PET-MAD, with D3's dispersion, relaxed 32 placings, and has a work of separation of 8.05 J/m² for this one", "CaO₂ ends, before relaxing and in one cell of its face, in O, Ca at 0.8 Å, O at 1.5 Å", "TiAl₃ ends, before relaxing and in one cell of its face, in TiAl₃, TiAl₃ at 2.3 Å"], "other_endings": [], "bonding": "shortest distance across 1.79 Å (Al–O, the film's atom first); contacts within 1.17 times their covalent radii and 0.7 Å of both atoms' shortest: Al–O 24.3 per nm² at 1.79–1.91 Å, Ti–O 7.5 per nm² at 1.95–2.13 Å", "structure": {"cell_A": [[3.273, 6.546, 0.0], [-6.546, 3.273, 0.0], [0.0, 0.0, 46.08]], "symbols": "O Ca O O Ca O O Ca O O Ca O O Ca O O Ca O O Ca O O Ca O O Ca O O Ca O O Ca O O Ca O O Ca O O Ca O O Ca O O Ca O O Ca O O Ca O O Ca O O Ca O O Ca O O Ca O O Ca O O Ca O O Ca O O Ca O O Ca O O Ca O O Ca O O Ca O Ti Al Al Al Ti Al Al Al Ti Al Al Al Ti Al Al Al Ti Al Al Al Ti Al Al Al Ti Al Al Al Ti Al Al Al Ti Al Al Al Ti Al Al Al Ti Al Al Al Ti Al Al Al", "substrate_atoms": 90, "positions_from_the_learned_potential_A": [[-3.28, 3.26, 7.09], [-1.64, 4.9, 7.91], [-3.27, 3.27, 8.59], [-1.65, 4.91, 10.45], [-3.28, 3.27, 11.21], [-1.64, 4.91, 11.94], [-3.27, 3.27, 13.76], [-1.64, 4.91, 14.51], [-3.27, 3.27, 15.26], [-1.64, 4.91, 17.07], [-3.27, 3.27, 17.83], [-1.64, 4.91, 18.58], [-3.27, 3.27, 20.39], [-1.62, 4.91, 21.2], [-3.33, 3.39, 21.87], [-1.64, 4.91, 23.95], [-3.24, 3.21, 24.13], [-3.64, 3.45, 26.49], [-3.28, 6.54, 7.09], [-1.64, 8.18, 7.91], [-3.27, 6.54, 8.59], [-1.65, 8.19, 10.45], [-3.28, 6.55, 11.21], [-1.64, 8.18, 11.94], [-3.27, 6.55, 13.76], [-1.64, 8.18, 14.51], [-3.27, 6.55, 15.26], [-1.64, 8.18, 17.07], [-3.27, 6.55, 17.83], [-1.64, 8.18, 18.58], [-3.27, 6.55, 20.39], [-1.62, 8.18, 21.31], [-3.41, 6.56, 21.86], [-1.65, 8.21, 23.75], [-3.16, 6.54, 24.05], [-3.49, 6.47, 26.45], [-3.28, 9.81, 7.09], [-4.91, 4.9, 7.91], [-3.27, 9.81, 8.59], [-4.92, 4.91, 10.45], [3.26, 6.55, 11.21], [-4.91, 4.91, 11.94], [0.0, 0.0, 13.76], [-4.91, 4.91, 14.51], [0.0, 0.0, 15.26], [-4.91, 4.91, 17.07], [0.0, 0.0, 17.83], [-4.91, 4.91, 18.58], [0.0, 0.0, 20.39], [-4.92, 4.9, 20.85], [-6.53, 3.28, 21.87], [-4.97, 4.98, 24.69], [-6.51, 3.3, 24.11], [-3.01, 9.29, 26.57], [-0.0, 3.26, 7.09], [1.63, 4.9, 7.91], [-0.0, 3.27, 8.59], [1.62, 4.91, 10.45], [-0.01, 3.27, 11.21], [1.64, 4.91, 11.94], [0.0, 3.27, 13.76], [1.64, 4.91, 14.51], [0.0, 3.27, 15.26], [1.64, 4.91, 17.07], [0.0, 3.27, 17.83], [1.64, 4.91, 18.58], [0.0, 3.27, 20.39], [1.63, 4.92, 20.86], [0.1, 3.24, 21.89], [1.69, 4.92, 24.71], [-0.13, 3.29, 24.25], [-0.88, 2.84, 26.64], [-0.0, 6.54, 7.09], [-1.64, 1.63, 7.91], [-0.0, 6.54, 8.59], [-1.65, 1.64, 10.45], [-0.01, 6.55, 11.21], [-1.64, 1.64, 11.94], [0.0, 6.55, 13.76], [-1.64, 1.64, 14.51], [0.0, 6.55, 15.26], [-1.64, 1.64, 17.07], [0.0, 6.55, 17.83], [-1.64, 1.64, 18.58], [0.0, 6.55, 20.39], [-1.64, 1.64, 21.32], [0.08, 6.44, 21.89], [-1.64, 1.6, 23.87], [-0.06, 6.6, 24.25], [-0.91, 7.2, 26.54], [-3.4, 2.28, 38.88], [-2.66, 8.22, 38.99], [-5.45, 4.4, 38.96], [-3.04, 5.2, 38.96], [-2.14, 6.68, 36.72], [0.33, 7.45, 36.64], [-2.55, 3.8, 36.68], [-5.0, 2.99, 36.68], [-4.13, 4.45, 34.4], [-0.04, 0.36, 34.4], [-1.26, 8.14, 34.4], [-2.08, 2.41, 34.4], [-2.84, 8.78, 32.12], [-3.67, 3.05, 32.12], [-1.62, 1.01, 32.12], [-0.79, 6.74, 32.12], [-3.2, 1.69, 29.85], [-2.41, 7.49, 29.83], [-5.22, 3.71, 29.76], [-2.79, 4.54, 29.9], [-0.38, 1.17, 27.56], [-4.56, 5.02, 26.41], [-2.34, 3.19, 27.72], [-1.46, 8.76, 27.36], [1.51, 3.91, 38.88], [-1.02, 3.31, 38.99], [-0.54, 6.04, 38.96], [1.87, 6.83, 38.96], [-0.5, 1.77, 36.72], [-4.58, 5.81, 36.64], [2.36, 5.44, 36.68], [-0.09, 4.62, 36.68], [0.78, 6.09, 34.4], [-1.68, 5.27, 34.4], [0.37, 3.23, 34.4], [-3.71, 7.32, 34.4], [-1.21, 3.87, 32.12], [1.24, 4.69, 32.12], [-3.25, 5.92, 32.12], [0.84, 1.83, 32.12], [-4.83, 6.55, 29.79], [-0.72, 2.43, 29.93], [-0.35, 5.37, 29.9], [2.13, 6.15, 29.86], [-2.07, 6.06, 27.7], [0.49, 6.7, 27.65], [2.18, 4.85, 26.4], [0.11, 4.03, 27.72]], "relaxed_positions_A": [[-3.28, 3.26, 7.09], [-1.64, 4.9, 7.91], [-3.27, 3.27, 8.59], [-1.65, 4.91, 10.45], [-3.28, 3.27, 11.21], [-1.64, 4.91, 11.94], [-3.27, 3.27, 13.76], [-1.64, 4.91, 14.51], [-3.27, 3.27, 15.26], [-1.64, 4.91, 17.07], [-3.27, 3.27, 17.83], [-1.64, 4.91, 18.58], [-3.27, 3.27, 20.39], [-1.61, 4.91, 21.38], [-3.34, 3.39, 21.87], [-1.63, 4.91, 23.82], [-3.25, 3.21, 24.15], [-3.69, 3.44, 26.47], [-3.28, 6.54, 7.09], [-1.64, 8.18, 7.91], [-3.27, 6.54, 8.59], [-1.65, 8.19, 10.45], [-3.28, 6.55, 11.21], [-1.64, 8.18, 11.94], [-3.27, 6.55, 13.76], [-1.64, 8.18, 14.51], [-3.27, 6.55, 15.26], [-1.64, 8.18, 17.07], [-3.27, 6.55, 17.83], [-1.64, 8.18, 18.58], [-3.27, 6.55, 20.39], [-1.61, 8.17, 21.37], [-3.41, 6.56, 21.86], [-1.64, 8.21, 23.7], [-3.18, 6.55, 24.08], [-3.52, 6.43, 26.42], [-3.28, 9.81, 7.09], [-4.91, 4.9, 7.91], [-3.27, 9.81, 8.59], [-4.92, 4.91, 10.45], [3.26, 6.55, 11.21], [-4.91, 4.91, 11.94], [0.0, 0.0, 13.76], [-4.91, 4.91, 14.51], [0.0, 0.0, 15.26], [-4.91, 4.91, 17.07], [0.0, 0.0, 17.83], [-4.91, 4.91, 18.58], [0.0, 0.0, 20.39], [-4.91, 4.9, 20.88], [-6.54, 3.27, 21.87], [-4.95, 4.96, 24.61], [-6.52, 3.28, 24.15], [-3.0, 9.28, 26.54], [-0.0, 3.26, 7.09], [1.63, 4.9, 7.91], [-0.0, 3.27, 8.59], [1.62, 4.91, 10.45], [-0.01, 3.27, 11.21], [1.64, 4.91, 11.94], [0.0, 3.27, 13.76], [1.64, 4.91, 14.51], [0.0, 3.27, 15.26], [1.64, 4.91, 17.07], [0.0, 3.27, 17.83], [1.64, 4.91, 18.58], [0.0, 3.27, 20.39], [1.64, 4.93, 20.87], [0.13, 3.25, 21.89], [1.69, 4.91, 24.73], [-0.13, 3.29, 24.31], [-0.93, 2.87, 26.62], [-0.0, 6.54, 7.09], [-1.64, 1.63, 7.91], [-0.0, 6.54, 8.59], [-1.65, 1.64, 10.45], [-0.01, 6.55, 11.21], [-1.64, 1.64, 11.94], [0.0, 6.55, 13.76], [-1.64, 1.64, 14.51], [0.0, 6.55, 15.26], [-1.64, 1.64, 17.07], [0.0, 6.55, 17.83], [-1.64, 1.64, 18.58], [0.0, 6.55, 20.39], [-1.63, 1.65, 21.41], [0.11, 6.45, 21.88], [-1.64, 1.61, 23.8], [-0.05, 6.61, 24.31], [-0.96, 7.21, 26.5], [-3.43, 2.3, 38.91], [-2.68, 8.25, 39.03], [-5.47, 4.43, 39.0], [-3.07, 5.22, 39.0], [-2.17, 6.7, 36.75], [0.3, 7.47, 36.68], [-2.58, 3.83, 36.71], [-5.02, 3.01, 36.71], [-4.15, 4.48, 34.43], [-0.06, 0.39, 34.43], [-1.29, 8.16, 34.43], [-2.1, 2.44, 34.43], [-2.87, 8.81, 32.15], [-3.69, 3.08, 32.15], [-1.64, 1.04, 32.15], [-0.82, 6.77, 32.15], [-3.22, 1.7, 29.84], [-2.43, 7.5, 29.85], [-5.25, 3.74, 29.78], [-2.8, 4.56, 29.93], [-0.41, 1.18, 27.61], [-4.63, 5.0, 26.37], [-2.39, 3.19, 27.71], [-1.49, 8.75, 27.37], [1.48, 3.94, 38.91], [-1.04, 3.34, 39.03], [-0.56, 6.06, 39.0], [1.84, 6.86, 39.0], [-0.53, 1.79, 36.75], [-4.6, 5.84, 36.68], [2.33, 5.46, 36.71], [-0.11, 4.65, 36.71], [0.76, 6.12, 34.43], [-1.7, 5.3, 34.43], [0.35, 3.26, 34.43], [-3.74, 7.35, 34.43], [-1.23, 3.9, 32.15], [1.22, 4.72, 32.15], [-3.28, 5.95, 32.15], [0.82, 1.86, 32.15], [-4.85, 6.57, 29.76], [-0.75, 2.47, 29.96], [-0.37, 5.4, 29.93], [2.11, 6.14, 29.86], [-2.11, 6.07, 27.71], [0.45, 6.68, 27.6], [2.15, 4.86, 26.47], [0.04, 4.04, 27.73]], "largest_force_eV_per_A": 0.018}, "notes_on_the_results": {"warnings": ["The joined cell has rearranged, moving an atom of O in CaO₂ by 3.6 Å and an atom of Al in TiAl₃ by 1.3 Å, and another search could end elsewhere.", "The crystals have begun to react or mix, and the values include that. These atoms have lost at least half of their shortest bonds to their own crystal, and are bonded to the other: 7 O of CaO₂ (from O to Al)."]}, "run_times": ["structure search with the learned potential PET-MAD and D3 (138 atoms): 320 s on 16 vCPUs (AMD EPYC).", "r²SCAN+rVV10 potentials and edges of a bulk crystal in our DFT code (3 atoms): 4 s on 16 vCPUs (AMD EPYC).", "HSE06 band edges of a bulk crystal in our DFT code (3 atoms): 6 s on 16 vCPUs (AMD EPYC).", "r²SCAN+rVV10 relaxation of a slab in our DFT code, 3 runs (48 to 138 atoms): 18 to 558 s each on 16 vCPUs (AMD EPYC, Intel Xeon).", "r²SCAN+rVV10 single point of a slab in our DFT code, 3 runs (48 to 138 atoms): 34 to 146 s each on 16 vCPUs (AMD EPYC, Intel Xeon)."]}